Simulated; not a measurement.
{"formula": "Zr2Mn", "space_group": "C2/m", "property": "magnetic ground state among collinear orders", "method": {"name": "r²SCAN", "program": "dft", "known_error": "On metals of V to Ni other than oxides and halides in our tests, it told rightly whether a magnet has a net moment or is an antiferromagnet in 82 of 96, made strong magnets' net moments 14% too large on average, and gave moments to 13 of 22 that have no magnetic order. Its competing phases and elements may have used any of our builds. Put on one zero, their energies agreed within 0.13 meV per atom in nine of ten, but about one magnetic run in fifty ended in another state."}, "notes": ["The moments are spins alone, and a site's is that within a sphere whose radius is about 0.4 of its atom's shortest bond.", "A label such as Zr1 counts that element's sites, in the structure's order.", "Plain r²SCAN's moments in the antiferromagnetic metals that we tested were about right where the measured ones are large, but 1 to 2 μB too high where those are about 2 μB or less. Plain r²SCAN also gives moments, small or large, to many metals that have no magnetic order.", "r²SCAN's large moments on Mn made several metals' volumes over 5% too large in our tests."], "caution": "Some of these results are doubtful; see the notes after them.", "structure": {"cell": {"a": 11.124, "b": 3.19, "c": 8.223, "beta": 121.85}, "sites": [["Zr", "4i", 0.0943, 0, 0.3559], ["Zr", "4i", 0.3527, 0, 0.9521], ["Mn", "4i", 0.3682, 0, 0.3342]], "relaxed_in": "r²SCAN", "starting_structure": "a guess, made by putting other elements into a known structure and scaling its cell"}, "values": {"magnetic_order": "antiferromagnetic", "kind_of_order_is_decided_in_this_method": true, "net_moment_μB_per_formula_unit": 0.0, "site_moments_μB": {"Zr1": [0.26, -0.26], "Zr2": [0.23, -0.23], "Mn": [3.63, -3.63]}, "list_of_orders": [{"order": "the ground state's order (spins opposed in none of the Mn–Mn pairs at 2.75 Å, none at 3.20 Å, all at 4.88 Å and all at 5.00 Å)", "energy_meV_per_magnetic_atom": -3.4}, {"order": "parallel spins", "energy_meV_per_magnetic_atom": 0}, {"order": "spins opposed in none of the Mn–Mn pairs at 2.75 Å, none at 3.20 Å, all at 4.88 Å and none at 5.00 Å", "energy_meV_per_magnetic_atom": 2.3}, {"order": "spins opposed in none of the Mn–Mn pairs at 2.75 Å, none at 3.20 Å, none at 4.88 Å and all at 5.00 Å", "energy_meV_per_magnetic_atom": 40}, {"order": "spins opposed in all of the Mn–Mn pairs at 2.75 Å, none at 3.20 Å, all at 4.88 Å and none at 5.00 Å", "energy_meV_per_magnetic_atom": 117}]}, "ground_state": {"method": "r²SCAN", "program": "dft", "energy_above_hull_meV_per_atom": 77}, "notes_on_the_results": {"notes": ["By their coarse meshes of k-points, the list's energies can be several meV off.", "Another structure of this formula, one built by analogy in space group Fd-3m, lies 24 meV per atom below the crystal.", "Spins are parallel out to 4.22 Å, and opposed in all of the Mn–Mn pairs at 4.94 Å and in all at 5.79 Å. The spins form alternating (1 0 −1) layers, 4.0 Å apart.", "This is the lowest state found from 19 collinear starts. The list's distances and energies, per Mn, are from rougher runs with fewer k-points, on the structure relaxed from parallel spins. With the two compared states relaxed and with the full k-points, this state lies 10.1 meV per Mn below parallel spins. The list leaves out further states, from +52 up."]}}